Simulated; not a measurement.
{"formula": "La2GaSbO7", "space_group": "Imma", "property": "phonon spectrum", "method": {"name": "harmonic phonons by finite displacements in r²SCAN", "program": "The DFT code for the forces and phonopy 4.13 for the interpolation, with our own scripts for the force constants and sums", "known_error": "In our tests of r²SCAN on insulators without moments, the highest optical frequency at Γ, without any longitudinal shift, was typically 1.3% from the measured one (91 crystals) and the entropy at 298 K 1.2% (62), with nine in ten within about 6 and 4%, but one soft polar mode was 30% too low."}, "notes": ["The force constants are from frozen waves at 5 distinct wavevectors, on a superlattice that is at least 14 Å across.", "The LO–TO splitting is from Born charges and ε∞ found by perturbation theory with r²SCAN.", "The sums over the modes are given whether or not the crystal survives to each temperature, and leave out anharmonicity and thermal expansion.", "An instability between the calculated wavevectors could be missed, as could a weak one to a uniform strain.", "The Debye temperature is that of a Debye spectrum with the same mean frequency, and can lie far from the usual one, which rests on the sound waves.", "The dispersion's lines are in the reciprocal axes of the conventional cell, and run from Γ up to the wave that doubles the primitive cell. A point with * is interpolated, which is least sure for the lowest branches, and can make a real mode imaginary. At ζ = 0 the longitudinal modes have their shift for that direction.", "Wavevectors q are in the reciprocal axes of the conventional cell.", "The values leave out spin–orbit coupling.", "The remaining notes are on the crystal's structure and ground state.", "The gap in r²SCAN is typically 20 to 30% too narrow, by our tests."], "structure": {"cell": {"a": 7.402, "b": 7.509, "c": 10.539}, "sites": [["La", "4a", 0, 0, 0], ["La", "4c", 0.25, 0.25, 0.25], ["Ga", "4d", 0.25, 0.25, 0.75], ["Sb", "4b", 0, 0, 0.5], ["O", "4e", 0, 0.25, 0.1258], ["O", "4e", 0, 0.25, 0.4267], ["O", "4e", 0, 0.25, 0.8265], ["O", "16j", 0.1969, 0.045, 0.6244]], "relaxed_in": "r²SCAN", "starting_structure": "a guess, made by putting other elements into another crystal's structure, and relaxing or resizing it with learned potentials"}, "values": {"has_imaginary_modes": false, "highest_frequency_cm-1": 717, "optical_frequencies_at_gamma_cm-1": [28, 62, 80, 93, 101, 102, 113, 115, 143, 143, 143, 157, 165, 166, 200, 202, 214, 221, 224, 226, 242, 248, 262, 264, 268, 280, 283, 294, 302, 304, 304, 310, 316, 320, 332, 357, 368, 371, 376, 378, 386, 390, 401, 414, 415, 422, 422, 472, 478, 489, 497, 515, 541, 545, 550, 568, 590, 602, 630, 646, 656, 677, 709], "frequencies_at_zone_boundary_cm-1": {"q = (1/2, 0, 1/2)": [36, 68, 72, 73, 77, 109, 111, 117, 121, 132, 138, 140, 153, 165, 176, 181, 183, 184, 195, 196, 210, 217, 222, 234, 237, 256, 257, 261, 273, 280, 281, 293, 293, 305, 317, 317, 320, 337, 363, 367, 389, 390, 395, 399, 404, 411, 412, 413, 433, 456, 488, 494, 512, 523, 530, 530, 546, 552, 574, 591, 610, 621, 654, 674, 690, 713], "q = (0, 0, 1)": [43, 83, 88, 92, 94, 97, 101, 118, 124, 137, 138, 138, 156, 169, 174, 180, 182, 187, 187, 205, 214, 216, 221, 234, 241, 247, 252, 261, 262, 268, 269, 278, 298, 306, 318, 319, 331, 358, 363, 364, 383, 384, 385, 397, 409, 411, 416, 424, 426, 454, 477, 486, 511, 537, 543, 545, 546, 548, 571, 580, 586, 651, 656, 668, 677, 717], "q = (0, 1/2, 1/2)": [61, 70, 72, 78, 83, 101, 105, 112, 124, 134, 136, 138, 158, 163, 174, 180, 182, 185, 192, 194, 208, 217, 229, 234, 239, 245, 260, 266, 268, 271, 278, 283, 295, 298, 309, 337, 352, 356, 368, 368, 371, 389, 397, 398, 401, 402, 416, 417, 427, 445, 475, 488, 525, 525, 536, 541, 542, 561, 562, 581, 623, 626, 639, 659, 705, 710], "q = (1/2, 1/2, 0)": [68, 68, 88, 88, 96, 96, 114, 114, 136, 136, 138, 138, 169, 169, 176, 176, 185, 185, 200, 200, 212, 212, 219, 219, 237, 237, 248, 248, 267, 267, 286, 286, 298, 298, 323, 323, 338, 338, 373, 373, 383, 383, 395, 395, 401, 401, 415, 415, 445, 445, 490, 490, 519, 519, 531, 531, 549, 549, 582, 582, 622, 622, 655, 655, 706, 706]}, "dispersion_cm-1": {"(ζ, 0, 0)": {"ζ = 0": [0, 0, 0, 28, 62, 80, 93, 101, 102, 114, 115, 143, 143, 143, 157, 165, 166, 200, 214, 221, 224, 226, 238, 242, 248, 262, 264, 268, 280, 286, 294, 302, 304, 304, 310, 316, 320, 333, 357, 371, 376, 377, 386, 390, 399, 414, 415, 422, 422, 459, 478, 489, 497, 515, 541, 541, 545, 550, 568, 590, 630, 646, 656, 667, 677, 709], "ζ = 1/2*": [36, 67, 77, 81, 100, 100, 106, 117, 123, 132, 136, 139, 140, 153, 167, 180, 182, 198, 204, 209, 214, 217, 218, 226, 244, 253, 262, 263, 266, 269, 277, 295, 303, 306, 308, 315, 321, 353, 360, 365, 381, 391, 392, 399, 403, 407, 414, 415, 435, 456, 484, 506, 515, 523, 524, 536, 542, 546, 557, 582, 619, 653, 656, 660, 684, 712], "ζ = 1": [43, 83, 88, 92, 94, 97, 101, 118, 124, 137, 138, 138, 156, 169, 174, 180, 182, 187, 187, 205, 214, 216, 221, 234, 241, 247, 252, 261, 262, 268, 269, 278, 298, 306, 318, 319, 331, 358, 363, 364, 383, 384, 385, 397, 409, 411, 416, 424, 426, 454, 477, 486, 511, 537, 543, 545, 546, 548, 571, 580, 586, 651, 656, 668, 677, 717]}, "(0, ζ, 0)": {"ζ = 0": [0, 0, 0, 30, 62, 80, 93, 102, 111, 113, 115, 143, 143, 152, 157, 165, 166, 200, 202, 217, 221, 224, 226, 242, 248, 262, 268, 273, 280, 283, 294, 302, 304, 310, 316, 320, 332, 357, 368, 371, 371, 376, 378, 390, 401, 414, 415, 422, 422, 472, 478, 489, 497, 515, 516, 541, 545, 550, 568, 602, 619, 630, 646, 677, 687, 709], "ζ = 1/2*": [66, 68, 75, 79, 86, 91, 107, 118, 120, 131, 143, 144, 145, 165, 166, 181, 186, 192, 195, 198, 202, 209, 228, 228, 249, 253, 260, 260, 271, 278, 280, 285, 291, 304, 307, 319, 348, 356, 366, 383, 384, 386, 387, 398, 405, 407, 414, 417, 427, 437, 478, 488, 521, 523, 526, 539, 546, 553, 581, 594, 606, 620, 642, 661, 700, 713], "ζ = 1": [43, 83, 88, 92, 94, 97, 101, 118, 124, 137, 138, 138, 156, 169, 174, 180, 182, 187, 187, 205, 214, 216, 221, 234, 241, 247, 252, 261, 262, 268, 269, 278, 298, 306, 318, 319, 331, 358, 363, 364, 383, 384, 385, 397, 409, 411, 416, 424, 426, 454, 477, 486, 511, 537, 543, 545, 546, 548, 571, 580, 586, 651, 656, 668, 677, 717]}, "(0, 0, ζ)": {"ζ = 0": [0, 0, 0, 28, 62, 80, 97, 101, 102, 113, 116, 143, 143, 146, 157, 165, 166, 202, 214, 220, 221, 224, 230, 244, 248, 262, 264, 268, 280, 283, 295, 302, 304, 304, 316, 320, 332, 353, 358, 368, 371, 376, 377, 386, 401, 410, 414, 422, 422, 472, 476, 489, 497, 507, 515, 541, 545, 550, 590, 602, 630, 646, 652, 656, 677, 709], "ζ = 1/2*": [33, 51, 54, 71, 88, 93, 100, 109, 117, 124, 132, 137, 141, 158, 161, 164, 171, 194, 195, 215, 217, 224, 230, 242, 252, 257, 264, 267, 273, 280, 284, 287, 295, 302, 307, 312, 320, 359, 366, 370, 377, 377, 390, 396, 403, 411, 411, 418, 423, 468, 475, 489, 514, 520, 525, 542, 546, 547, 571, 590, 617, 654, 654, 666, 674, 714], "ζ = 1": [43, 83, 88, 92, 94, 97, 101, 118, 124, 137, 138, 138, 156, 169, 174, 180, 182, 187, 187, 205, 214, 216, 221, 234, 241, 247, 252, 261, 262, 268, 269, 278, 298, 306, 318, 319, 331, 358, 363, 364, 383, 384, 385, 397, 409, 411, 416, 424, 426, 454, 477, 486, 511, 537, 543, 545, 546, 548, 571, 580, 586, 651, 656, 668, 677, 717]}}, "density_of_states": {"bin_width_cm-1": 40, "percent_of_modes": [0, 4, 8, 8, 8, 9, 8, 8, 4, 9, 8, 2, 4, 8, 3, 3, 3, 3]}, "mean_frequency_cm-1": 328, "mean_frequency_by_element_cm-1": {"La": 140, "Ga": 194, "Sb": 239, "O": 414}, "debye_temperature_of_the_mean_frequency_K": 630, "widest_gap_cm-1": 0, "zero_point_energy_meV_per_atom": 61.1, "vibrational_free_energy_meV_per_atom": {"50 K": 61, "100 K": 59, "200 K": 49, "298 K": 32, "600 K": -60, "1000 K": -237}, "vibrational_entropy_J_per_K_mol_atoms": {"50 K": 1.5, "100 K": 5.3, "200 K": 13.7, "298 K": 20.9, "600 K": 36.2, "1000 K": 48.4}, "isochoric_heat_capacity_J_per_K_mol_atoms": {"50 K": 3.1, "100 K": 8.4, "200 K": 16.0, "298 K": 19.8, "600 K": 23.4, "1000 K": 24.4}, "isochoric_specific_heat_at_298_K_J_per_g_K": 0.374, "mean_on_site_force_constant_N_per_m": {"La": 223, "Ga": 181, "Sb": 544, "O": 183}, "rms_displacement_along_one_axis_at_298_K_Å": {"La": 0.079, "Ga": 0.069, "Sb": 0.053, "O": 0.076}, "rms_displacement_along_one_axis_at_0_K_Å": {"La": 0.034, "Ga": 0.038, "Sb": 0.028, "O": 0.055}, "rms_displacement_by_axis_at_298_K_Å": {"La": {"a": 0.067, "b": 0.086, "c": 0.081}, "Ga": {"a": 0.069, "b": 0.068, "c": 0.069}, "Sb": {"a": 0.051, "b": 0.053, "c": 0.053}, "O": {"a": 0.075, "b": 0.078, "c": 0.076}}}, "ground_state": {"method": "r²SCAN", "program": "dft", "energy_above_hull_meV_per_atom": 22, "magnetic_order": "none"}, "notes_on_the_results": {"notes": ["The optical frequencies at Γ are without the shift of the longitudinal modes, which takes none above the highest.", "The zone's boundary is listed only where a wave doubles the cell. The softest mode there has 98% of its kinetic energy on La. La moves furthest.", "The spectrum has no gap wider than 6 cm⁻¹."]}, "run_times": {"this_property": ["r²SCAN single point (22 atoms, 4×4×4 k-mesh): 22 s on 4 vCPUs (AMD EPYC).", "r²SCAN single point, 93 runs: from 11 s (22 atoms, 4×4×4 k-mesh) to 42 s (44 atoms, 32 k-points) on 16 vCPUs (AMD EPYC), summing to 33 min.", "r²SCAN DFPT permittivity and Born charges with their ground state (22 atoms, 72 k-points, further k-points of its own for the field's response): 23 s on 16 vCPUs (AMD EPYC).", "phonopy, phonon spectrum and thermal properties from given force constants (22 atoms): 7 s on 4 vCPUs (AMD EPYC).", "phonopy, phonon density of states from given force constants (22 atoms): 3 s on 4 vCPUs (AMD EPYC).", "phonopy, phonon dispersion from given force constants (22 atoms): 2 s on 4 vCPUs (AMD EPYC).", "Together these used 8.9 vCPU-hours."]}}